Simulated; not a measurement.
{"formula": "Fr2RbInF6", "space_group": "Fm-3m", "property": "effective masses", "method": {"name": "r²SCAN without spin–orbit coupling or phonons, as the bare bands' conductivity masses, averaged over each edge's carriers at 300 K", "program": "The DFT code and BoltzTraP2 26.3.1", "known_error": "In our tests against HSE06 with spin–orbit coupling, r²SCAN's mean masses were 8% off for the electrons of 12 semiconductors and 13% off for the holes of nine, which were mostly too light."}, "notes": ["The distance to the next band is the least at one k-point, among the states within 0.1 eV of the edge.", "Spin–orbit coupling on its heavy atoms can change the masses markedly.", "The remaining notes are on the crystal's structure and ground state.", "Nearly all the compounds of Fr from which the hull is built are copies of like elements' compounds, so a missing competing phase is likelier than usual.", "The gap of a halide in r²SCAN is typically 25 to 35% too narrow, by our tests."], "structure": {"cell": {"a": 9.529}, "sites": [["Fr", "8c", 0.25, 0.25, 0.25], ["Rb", "4a", 0, 0, 0], ["In", "4b", 0.5, 0.5, 0.5], ["F", "24e", 0.2815, 0, 0]], "relaxed_in": "r²SCAN", "starting_structure": "a guess, made by putting other elements into another crystal's structure, with its cell estimated from like compounds, by learned potentials and a fit to DFT's volumes"}, "values": {"electron_mass_mₑ": 0.45, "electron_density_of_states_mass_mₑ": 0.44, "effective_density_of_conduction_states_at_300_K_per_cm3": 7.3e+18, "conduction_bottom_at": "Γ", "distance_to_the_next_conduction_band_eV": 2.51, "hole_mass_mₑ": 2.9, "hole_density_of_states_mass_mₑ": 17, "effective_density_of_valence_states_at_300_K_per_cm3": 1.8e+21, "valence_top_at": "L", "distance_to_the_next_valence_band_eV": 0.0}, "ground_state": {"method": "r²SCAN", "program": "dft", "energy_above_hull_meV_per_atom": 0, "magnetic_order": "none"}, "notes_on_the_results": {"notes": ["Two bands meet at the valence top, to within 5 meV."]}, "run_times": {"this_property": ["r²SCAN single point with band energies, 4 runs (10 atoms, 4×4×4 k-mesh): from 6 s (bands at 16 k-points) to 31 s (bands at 96 k-points) on 4 vCPUs, summing to 52 s.", "r²SCAN single point with band energies, 3 runs (10 atoms, 4×4×4 k-mesh): from 9 s (bands at 253 k-points) to 14 s (bands at 320 k-points) on 16 vCPUs (AMD EPYC), summing to 34 s.", "BoltzTraP2, band interpolation and Boltzmann transport (10 atoms, 9 bands, 335 irreducible k-points): 15 s on 4 vCPUs (AMD EPYC).", "Together these used 14 vCPU-minutes."]}}